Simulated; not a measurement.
{"formula": "CdSb2", "space_group": "Pna2_1", "property": "infrared spectrum", "method": {"name": "r²SCAN+rVV10, from the harmonic vibrations at Γ and the Born charges, with the response to a field in r²SCAN", "program": "dft", "known_error": "In our tests of r²SCAN on 200 measured infrared and Raman lines of 41 crystals, half of the frequencies were within 1.6% and nine in ten within 7%, soft ones worst, but no intensity was compared with a measurement."}, "notes": ["By symmetry, the optical modes are 9A2, seen in Raman spectra alone; and 8A1 + 8B1 + 8B2, seen in both Raman and infrared spectra.", "Only a few kinds of bond are examined in naming a mode's motion, so it may also stretch others.", "The lines are at their harmonic, transverse frequencies. Stability away from Γ wasn't calculated. Intensities are areas, averaged over directions and for a mole of the formula as it's written. A relative one has the largest as 100, and is null where symmetry forbids the line. Brackets give the direction of the field that is absorbed. Only the main shares of the kinetic energy are given.", "The values leave out spin–orbit coupling.", "The remaining notes are on the crystal's structure and ground state.", "Without spin–orbit coupling, a narrow gap in r²SCAN+rVV10 of a compound of Sb, Te, Hg or Tl can be too wide as well as too narrow."], "caution": "Some of these results are doubtful; see the notes after them.", "values": {"infrared_active_lines": 24, "strongest_line_cm-1": 116, "its_intensity_km_per_mol": 23.6, "total_intensity_km_per_mol": 125, "highest_polar_longitudinal_frequency_cm-1": 186, "lines": [{"frequency_cm-1": 30, "symmetry": "A2", "relative_intensity": null, "raman_active": true, "kinetic_energy": "Sb 82%, Cd 18%"}, {"frequency_cm-1": 32, "symmetry": "B1 (∥ a)", "relative_intensity": 0, "raman_active": true, "kinetic_energy": "Sb 70%, Cd 30%"}, {"frequency_cm-1": 37, "symmetry": "A2", "relative_intensity": null, "raman_active": true, "kinetic_energy": "Sb 54%, Cd 46%"}, {"frequency_cm-1": 43, "symmetry": "A1 (∥ c)", "relative_intensity": 0, "raman_active": true, "kinetic_energy": "Cd 60%, Sb 40%"}, {"frequency_cm-1": 46, "symmetry": "B2 (∥ b)", "relative_intensity": 3, "raman_active": true, "kinetic_energy": "Sb 54%, Cd 46%"}, {"frequency_cm-1": 47, "symmetry": "B1 (∥ a)", "relative_intensity": 11, "raman_active": true, "kinetic_energy": "Sb 52%, Cd 48%"}, {"frequency_cm-1": 47, "symmetry": "B2 (∥ b)", "relative_intensity": 0, "raman_active": true, "kinetic_energy": "Cd 55%, Sb 45%"}, {"frequency_cm-1": 50, "symmetry": "A2", "relative_intensity": null, "raman_active": true, "kinetic_energy": "Cd 51%, Sb 49%"}, {"frequency_cm-1": 52, "symmetry": "A1 (∥ c)", "relative_intensity": 9, "raman_active": true, "kinetic_energy": "Sb 53%, Cd 47%"}, {"frequency_cm-1": 54, "symmetry": "A1 (∥ c)", "relative_intensity": 1, "raman_active": true, "kinetic_energy": "Sb 69%, Cd 31%"}, {"frequency_cm-1": 83, "symmetry": "B2 (∥ b)", "relative_intensity": 2, "raman_active": true, "kinetic_energy": "Sb 83%, Cd 17%"}, {"frequency_cm-1": 99, "symmetry": "A2", "relative_intensity": null, "raman_active": true, "kinetic_energy": "Cd 57%, Sb 43%"}, {"frequency_cm-1": 112, "symmetry": "B1 (∥ a)", "relative_intensity": 8, "raman_active": true, "kinetic_energy": "Cd 68%, Sb 32%", "motion": "stretches Cd–Sb"}, {"frequency_cm-1": 116, "symmetry": "B2 (∥ b)", "relative_intensity": 100, "raman_active": true, "kinetic_energy": "Cd 70%, Sb 30%", "motion": "stretches Cd–Sb"}, {"frequency_cm-1": 130, "symmetry": "B1 (∥ a)", "relative_intensity": 80, "raman_active": true, "kinetic_energy": "Cd 75%, Sb 25%", "motion": "stretches Cd–Sb"}, {"frequency_cm-1": 133, "symmetry": "A1 (∥ c)", "relative_intensity": 9, "raman_active": true, "kinetic_energy": "Sb 52%, Cd 48%", "motion": "stretches Cd–Sb"}, {"frequency_cm-1": 136, "symmetry": "A2", "relative_intensity": null, "raman_active": true, "kinetic_energy": "Sb 61%, Cd 39%", "motion": "stretches Cd–Sb"}, {"frequency_cm-1": 138, "symmetry": "B1 (∥ a)", "relative_intensity": 7, "raman_active": true, "kinetic_energy": "Sb 100%", "motion": "stretches Cd–Sb"}, {"frequency_cm-1": 145, "symmetry": "A2", "relative_intensity": null, "raman_active": true, "kinetic_energy": "Sb 67%, Cd 33%", "motion": "stretches Cd–Sb"}, {"frequency_cm-1": 148, "symmetry": "A1 (∥ c)", "relative_intensity": 85, "raman_active": true, "kinetic_energy": "Sb 61%, Cd 39%", "motion": "stretches Cd–Sb"}, {"frequency_cm-1": 149, "symmetry": "A2", "relative_intensity": null, "raman_active": true, "kinetic_energy": "Sb 63%, Cd 37%", "motion": "stretches Cd–Sb"}, {"frequency_cm-1": 154, "symmetry": "B2 (∥ b)", "relative_intensity": 3, "raman_active": true, "kinetic_energy": "Sb 66%, Cd 34%", "motion": "stretches Cd–Sb"}, {"frequency_cm-1": 158, "symmetry": "B1 (∥ a)", "relative_intensity": 76, "raman_active": true, "kinetic_energy": "Sb 65%, Cd 35%", "motion": "stretches Cd–Sb"}, {"frequency_cm-1": 163, "symmetry": "A1 (∥ c)", "relative_intensity": 3, "raman_active": true, "kinetic_energy": "Sb 93%", "motion": "stretches Sb–Sb and Cd–Sb"}, {"frequency_cm-1": 167, "symmetry": "B2 (∥ b)", "relative_intensity": 59, "raman_active": true, "kinetic_energy": "Sb 82%, Cd 18%", "motion": "stretches Cd–Sb and Sb–Sb"}, {"frequency_cm-1": 172, "symmetry": "A2", "relative_intensity": null, "raman_active": true, "kinetic_energy": "Sb 84%, Cd 16%", "motion": "stretches Sb–Sb and Cd–Sb"}, {"frequency_cm-1": 176, "symmetry": "A1 (∥ c)", "relative_intensity": 40, "raman_active": true, "kinetic_energy": "Sb 64%, Cd 36%", "motion": "stretches Cd–Sb"}, {"frequency_cm-1": 177, "symmetry": "B1 (∥ a)", "relative_intensity": 5, "raman_active": true, "kinetic_energy": "Sb 93%", "motion": "stretches Sb–Sb"}, {"frequency_cm-1": 179, "symmetry": "A1 (∥ c)", "relative_intensity": 0, "raman_active": true, "kinetic_energy": "Sb 99%", "motion": "stretches Sb–Sb"}, {"frequency_cm-1": 181, "symmetry": "A2", "relative_intensity": null, "raman_active": true, "kinetic_energy": "Sb 96%", "motion": "stretches Sb–Sb"}, {"frequency_cm-1": 182, "symmetry": "B2 (∥ b)", "relative_intensity": 21, "raman_active": true, "kinetic_energy": "Sb 93%", "motion": "stretches Sb–Sb"}, {"frequency_cm-1": 184, "symmetry": "B1 (∥ a)", "relative_intensity": 2, "raman_active": true, "kinetic_energy": "Sb 95%", "motion": "stretches Sb–Sb"}, {"frequency_cm-1": 185, "symmetry": "B2 (∥ b)", "relative_intensity": 5, "raman_active": true, "kinetic_energy": "Sb 79%, Cd 21%", "motion": "stretches Cd–Sb"}]}, "structure": {"cell": {"a": 11.131, "b": 6.187, "c": 6.156}, "sites": [["Cd", "4a", 0.1482, 0.1068, 0], ["Sb", "4a", 0.0036, 0.7591, 0.1597], ["Sb", "4a", 0.142, 0.423, 0.3297]], "relaxed_in": "r²SCAN+rVV10", "starting_structure": "a guess, made by putting other elements into another crystal's structure, and relaxing or resizing it with learned potentials"}, "ground_state": {"method": "r²SCAN+rVV10", "program": "dft", "energy_above_hull_meV_per_atom": 38, "magnetic_order": "none"}, "notes_on_the_results": {"notes": ["The second strongest line, at 148 cm⁻¹, is 85% as strong as the strongest, so a small error could make them change places.", "The Born charges, as means over directions and each element's atoms, are 1.71 for Cd and −0.86 for Sb. A line's dipole needn't follow from the mean Born charges, since their principal values run from 1.32 to 2.09 for Cd and from −1.37 to −0.12 for Sb.", "The remaining notes are on the crystal's structure and ground state.", "Another structure of this formula, one built by analogy with a form of CdAs₂, in space group I4_122, lies 18 meV per atom below the crystal."]}, "run_times": {"this_property": ["r²SCAN+rVV10 finite-difference Γ-point phonons with their ground state (12 atoms, 75 k-points): 2.1 min on 16 vCPUs (AMD EPYC).", "r²SCAN DFPT permittivity and Born charges with their ground state (12 atoms, 75 k-points, 405-point k-mesh for the density and further k-points of its own for the field's response): 3.1 min on 16 vCPUs (AMD EPYC).", "Together these used 83 vCPU-minutes."]}}